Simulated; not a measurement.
{"film": "amorphous In–Ga–Zn oxide (In:Ga:Zn = 1:3:2)", "defect": "one H in an oxygen vacancy", "series": "Single H atoms in oxygen vacancies in amorphous In–Ga–Zn oxide (In:Ga:Zn = 1:3:2), from site to site", "method": "Plane-wave PAW DFT in our DFT code, at the one k-point (¼, ¼, ¼) and at the film's own fixed lattice. r²SCAN found the structures, with the middle of a smooth cutoff at 330 eV in the searches and then at 540 eV. HSE06, DD-PBE0 and HISS are single points at those structures, at 510 eV. DD-PBE0 has 1/ε∞ = 0.294 of exact exchange, by the film's calculated ε∞, and HISS is a double range-separated hybrid. An even number of electrons was relaxed without spin, and then tested for a lower magnetic state in r²SCAN, but in the hybrids only at saddles with a narrow gap. \"HSE06, relaxed\" is no single point, but has each structure converged again in HSE06. At each charge DFT relaxed starting structures about the site, and for a full shell that stayed there a learned potential proposed more. The lowest form at the site was taken, which needn't be the lowest in the cell. Where hops were searched, it then settled, step by step, into any lower minimum that it reaches with its electrons kept, either over less than 0.2 eV or, if that minimum is no hop away, by a way no higher than its lowest hop. Values are for the settled form unless they say otherwise. Only forms with the H on metal were searched, and a hydroxyl beside trapped electrons may lie lower. Further electrons count as the defect's if a metal within 4.2 Å of the H has a good share of them, so their trap may be a new bond beside it. Some starts at −1 moved metals or an O by 1 to 3 Å to make room for one, and how fast such a form arises is unknown. The learned potential followed up only the first round of those starts, and only where that gave a new or lower form. A hop moves an O or H by over 1.5 Å to another site, or changes what an H is bonded to. It keeps any trapped electrons at every minimum and saddle on its way, and in r²SCAN has a barrier back of at least 0.15 eV. Its barrier is r²SCAN's highest saddle over the start, with no zero-point energy or correction for images. Where it has several, those within 0.1 eV of that one were tested too, and some lower ones, as where its prefactor is large. Its rate adds the waiting time over any of them that lengthens the wait by a quarter or more in some method. An untested one may still be the slowest. A rate is along that one way, and counts no time in any minimum but the start. A hop's end may fall further. A single hop may be undone, so these aren't the activation energies of diffusion. Climbing-image nudged elastic bands (NEBs) ran towards the likeliest neighbouring minima. A saddle was sought at each hump, and any that converged was relaxed down both sides, until saddles, or NEBs with no hump, joined the two ends, or a few rounds had run. The lowest hops found are given, with each sort of end in turn. Rates are from harmonic transition-state theory with quantum modes and no thermal expansion, times Skodje and Truhlar's tunnelling factor for a parabolic barrier. A prefactor is one saddle's rate divided by exp(−barrier/kT), so it includes the zero-point energy, which the barrier leaves out. Every method's rate has r²SCAN's prefactor, in which any other mode within 15 cm⁻¹ of zero counts as 15. The modes are the whole cell's, at the lower cutoff. Structures and charges are r²SCAN's. In, Ga and Zn count as bonded to O within 2.65, 2.35 and 2.5 Å, and to H within 2.45, 2.2 and 2.25. A bond to O is broken or made if it passes that by 0.15 Å on both sides. Coordinates are in Å from the O, the vacant site, the H or the middle of two H.", "film's_making": "The film is modelled by 8 cubic, periodic and stoichiometric cells of 168 atoms, with no surface and no hydrogen of their own. A learned potential cooled each from a melt, at 10 K/ps from 1,900 to 700 K, at no pressure. r²SCAN relaxed the cells to zero pressure, though a cube keeps a shear stress of about 1 GPa, and aged them: it put a vacancy (neutral, and +2) or a proton at each O, or a hydride beside each metal atom, relaxed, undid that and relaxed again, and kept any form that was over 0.04 eV lower with no O–O or metal–metal bond. A wider search can still find lower ones. A sputtered or ALD film isn't made so, and its structure may differ.", "known_errors": "At 34 sites r²SCAN's search was repeated with twice the effort and another seed. Of their 50 lowest barriers, 37 stayed within 0.05 eV. The rest moved by a median of 24%, and three several-fold, mostly as the defect began in another form. At the full cutoff and with opposite finite differences, 12 hops' r²SCAN prefactors moved by 0.08 of a decade (root mean square; 20%), but the harmonic approximation itself wasn't tested. Converged again in cells eight times as large, in r²SCAN at the lower cutoff, 61 barriers moved by 0.10 eV (root mean square; 12% of their mean), and most where the defect rearranges the film widely. Nine more had saddles whose filled level lay over r²SCAN's conduction edge or within 0.3 eV of it, and at least four of those ionised. Even with their electrons kept at the defect, the nine fell by 25% on average (17% in HSE06 at those structures), and two by over 75%. At the same structures, 31 r²SCAN barriers differed in VASP by 0.05 eV (root mean square; 6%). Against the RPA at the same structures, 36 barriers of defects with H were on average 12% lower in r²SCAN, and 7 to 8% in HSE06 and DD-PBE0, while HISS's scattered by 12%. For 24 of bare vacancies, the root mean square difference was 5% in HSE06 and DD-PBE0, 10% in r²SCAN and 14% in HISS.", "lab_check": "We found no measured barrier or rate that is known to be this defect's, so these values are unchecked. Models of films' anneals and transistors' drift that were built on like calculations have missed their tests against measurements.", "cell": {"atoms": "In12 Ga36 Zn24 O96", "side_Å": 12.82, "film's_density_g/cm³": 5.48}, "site": "cell 1, site 145 (Ga2Zn), an O that was chosen at random, apart from its cell's others", "charges": [{"charge": "+1", "start": {"vacant_O_site_in_the_perfect_film": {"its_metals_(and_how_many_O_each_has)": "Ga at 1.82 Å (4 O), Ga at 1.88 Å (4 O), Zn at 1.94 Å (4 O)", "Bader_charge_e": -1.31, "electron's_potential_energy_over_the_mean_at_O_eV": -0.2}, "hydrogen_is": "H on metal", "hydrogen": [{"nearest_O_Å": 2.636, "its_metals": "Ga at 1.61 Å (3 O), Zn at 1.85 Å (4 O)", "Bader_charge_e": -0.45}]}, "search": "60 relaxations at neighbouring places, 64 NEBs and 79 saddles", "hops": [{"hop": "H moves among the metals", "saddles_on_the_way": 2, "at_the_highest": "a rearrangement on the way", "H_moves_Å": [2.42], "film's_change": {"furthest_move": "Ga by 1.22 Å", "move_over_0.5_Å": "1 Ga, 1 O and 1 In", "bonds_broken": "1 In–O", "bonds_made": "2 In–O and 1 Ga–O"}, "saddle": {"its_unstable_mode_moves_most": "Ga", "hydrogen": [{"nearest_O_Å": 2.641, "its_metals": "Zn at 1.74 Å (3 O), Zn at 1.88 Å (4 O)", "Bader_charge_e": -0.45}], "atoms_within_3.5_Å_of_the_moving_H_xyz": "H 0.00 0.00 0.00; Zn 0.04 -0.23 -1.72; Zn -1.84 -0.35 0.18; Ga 1.00 -0.21 2.22; O -1.95 0.03 -1.78; O -1.23 -2.48 0.10; O -2.06 1.15 1.48; O 1.96 1.17 1.70; O 0.85 -2.06 -1.89; O 1.66 -1.77 1.64; O 1.86 2.34 -0.95; O 3.01 -0.62 -0.61; Ga 0.19 -3.28 -0.67; O -0.51 3.42 0.06; O -0.26 -0.08 3.48", "imaginary_wavenumber_cm⁻¹": 111}, "end": {"hydrogen_is": "H on metal", "hydrogen": [{"nearest_O_Å": 2.392, "its_metals": "Zn at 1.64 Å (3 O), Ga at 1.83 Å (4 O)", "Bader_charge_e": -0.45}]}, "end_over_the_start_eV": {"r²SCAN": 0.02, "HSE06": 0.07, "DD-PBE0": 0.09, "HISS": 0.16, "HSE06, relaxed": 0.07}, "barrier_eV": {"r²SCAN": 0.5, "HSE06": 0.5, "DD-PBE0": 0.51, "HISS": 0.56, "HSE06, relaxed": 0.5}, "barrier's_range_across_methods": {"eV": 0.06, "percent_of_their_mean": 12}, "zero-point_change_eV": -0.03, "rates": {"100 °C": {"prefactor_THz": 1.4, "log10_of_the_rate_per_second": {"r²SCAN": 5.4, "HSE06": 5.4, "DD-PBE0": 5.2, "HISS": 4.6, "HSE06, relaxed": 5.3}, "range_in_decades": 0.8, "H's_rate_over_D's": 1.3}, "250 °C": {"prefactor_THz": 1.1, "log10_of_the_rate_per_second": {"r²SCAN": 7.2, "HSE06": 7.2, "DD-PBE0": 7.1, "HISS": 6.6, "HSE06, relaxed": 7.2}, "range_in_decades": 0.6, "H's_rate_over_D's": 1.2}, "400 °C": {"prefactor_THz": 0.93, "log10_of_the_rate_per_second": {"r²SCAN": 8.2, "HSE06": 8.2, "DD-PBE0": 8.1, "HISS": 7.8, "HSE06, relaxed": 8.2}, "range_in_decades": 0.4, "H's_rate_over_D's": 1.1}}}, {"hop": "from H on metal to a hydroxyl", "saddles_on_the_way": 5, "H_moves_Å": [3.44], "film's_change": {"furthest_move": "In by 1.87 Å", "move_over_0.5_Å": "4 In, 4 Ga, 3 Zn and 4 O", "bonds_broken": "5 In–O, 4 Ga–O and 3 Zn–O", "bonds_made": "6 In–O, 2 Ga–O and 3 Zn–O"}, "saddle": {"its_unstable_mode_moves_most": "H", "hydrogen": [{"nearest_O_Å": 1.354, "next_O_Å": 2.79, "between_those_O_Å": 3.52, "nearest_O's_metals": "Ga at 1.81 Å (4 O), Ga at 1.83 Å (4 O)", "its_metals": "Ga at 1.78 Å (3 O), Zn at 2.05 Å (3 O)", "Bader_charge_e": 0.09}], "atoms_within_3.5_Å_of_the_moving_H_xyz": "H 0.00 0.00 0.00; O -0.50 -1.21 -0.34; Ga 1.13 1.12 0.80; Zn -1.48 1.34 -0.45; Ga 0.86 -1.96 -1.27; O 2.37 -0.24 1.44; Ga -2.23 -1.71 -0.03; O -2.88 0.05 0.18; O 1.40 -0.65 -2.46; O -1.25 1.54 -2.31; O 0.67 1.48 2.66; O -1.41 2.74 0.89; O 1.97 -2.60 0.08; Ga 1.94 -2.04 1.89; O 0.41 -1.86 2.85; Zn 0.29 0.66 -3.42; O -1.79 0.51 2.96", "imaginary_wavenumber_cm⁻¹": 1083}, "end": {"hydrogen_is": "a hydroxyl", "hydrogen": [{"nearest_O_Å": 0.99, "next_O_Å": 1.85, "between_those_O_Å": 2.83, "nearest_O's_metals": "Ga at 1.87 Å (4 O), Ga at 1.88 Å (4 O)", "Bader_charge_e": 0.64}], "trapped_electrons": {"of_the_highest_filled_level": "Ga with 3 O has 31% (and gains 0.94 e), Zn with 3 O has 15% (and gains 0.27 e)", "closest_of_those_metals": "Ga–Zn at 2.50 Å, against 3.42 in the perfect film"}}, "end_over_the_start_eV": {"r²SCAN": 0.55, "HSE06": 0.5, "DD-PBE0": 0.51, "HISS": 0.48, "HSE06, relaxed": 0.46}, "barrier_eV": {"r²SCAN": 1.36, "HSE06": 1.39, "DD-PBE0": 1.4, "HISS": 1.41, "HSE06, relaxed": 1.4}, "barrier's_range_across_methods": {"eV": 0.05, "percent_of_their_mean": 4}, "zero-point_change_eV": -0.05, "rates": {"100 °C": {"prefactor_THz": 18.0, "log10_of_the_rate_per_second": {"r²SCAN": -5.1, "HSE06": -5.5, "DD-PBE0": -5.7, "HISS": -5.8, "HSE06, relaxed": -5.7}, "range_in_decades": 0.7, "H's_rate_over_D's": 3.1}, "250 °C": {"prefactor_THz": 8.9, "log10_of_the_rate_per_second": {"r²SCAN": -0.1, "HSE06": -0.4, "DD-PBE0": -0.6, "HISS": -0.6, "HSE06, relaxed": -0.5}, "range_in_decades": 0.5, "H's_rate_over_D's": 2.0}, "400 °C": {"prefactor_THz": 6.6, "log10_of_the_rate_per_second": {"r²SCAN": 2.6, "HSE06": 2.4, "DD-PBE0": 2.3, "HISS": 2.3, "HSE06, relaxed": 2.3}, "range_in_decades": 0.4, "H's_rate_over_D's": 1.8}}}, {"hop": "from H on metal to a hydroxyl", "saddles_on_the_way": 2, "H_moves_Å": [1.95], "film's_change": {"furthest_move": "Ga by 1.08 Å", "move_over_0.5_Å": "2 Ga, 2 Zn, 2 In and 4 O", "bonds_broken": "1 In–O, 4 Ga–O and 2 Zn–O", "bonds_made": "2 In–O, 1 Ga–O and 1 Zn–O"}, "saddle": {"its_unstable_mode_moves_most": "H", "hydrogen": [{"nearest_O_Å": 1.33, "next_O_Å": 2.63, "between_those_O_Å": 3.06, "nearest_O's_metals": "Ga at 1.83 Å (4 O), Ga at 1.86 Å (4 O)", "its_metals": "Zn at 1.80 Å (3 O), Ga at 1.82 Å (3 O)", "Bader_charge_e": 0.02}], "atoms_within_3.5_Å_of_the_moving_H_xyz": "H 0.00 0.00 0.00; O -1.02 0.71 0.46; Zn -0.72 -1.33 -0.99; Ga 1.57 -0.75 0.51; Ga -0.78 0.17 2.19; O 1.09 -0.40 2.36; Ga -1.15 2.42 -0.27; O 2.94 0.47 0.24; O -0.93 -0.63 -2.78; O 0.46 2.80 -1.05; O -1.42 -1.55 2.43; O -2.55 -2.05 -0.31; In 2.35 2.44 -0.04; O -0.32 -3.30 -0.96", "imaginary_wavenumber_cm⁻¹": 1151}, "end": {"hydrogen_is": "a hydroxyl", "hydrogen": [{"nearest_O_Å": 0.989, "next_O_Å": 2.85, "between_those_O_Å": 2.97, "nearest_O's_metals": "Ga at 1.87 Å (4 O), Ga at 1.90 Å (4 O)", "Bader_charge_e": 0.51}], "trapped_electrons": {"of_the_highest_filled_level": "Ga with 3 O has 21% (and gains 0.73 e), Zn with 3 O has 17% (and gains 0.44 e)", "closest_of_those_metals": "Ga–Zn at 2.52 Å, against 3.42 in the perfect film"}}, "end_over_the_start_eV": {"r²SCAN": 1.16, "HSE06": 1.17, "DD-PBE0": 1.2, "HISS": 1.29, "HSE06, relaxed": 1.16}, "barrier_eV": {"r²SCAN": 1.59, "HSE06": 1.63, "DD-PBE0": 1.67, "HISS": 1.77, "HSE06, relaxed": 1.63}, "barrier's_range_across_methods": {"eV": 0.18, "percent_of_their_mean": 11}, "zero-point_change_eV": -0.04, "rates": {"100 °C": {"prefactor_THz": 12.0, "log10_of_the_rate_per_second": {"r²SCAN": -8.4, "HSE06": -8.9, "DD-PBE0": -9.4, "HISS": -10.8, "HSE06, relaxed": -8.9}, "range_in_decades": 2.4, "H's_rate_over_D's": 3.1}, "250 °C": {"prefactor_THz": 5.6, "log10_of_the_rate_per_second": {"r²SCAN": -2.6, "HSE06": -2.9, "DD-PBE0": -3.3, "HISS": -4.3, "HSE06, relaxed": -2.9}, "range_in_decades": 1.7, "H's_rate_over_D's": 2.0}, "400 °C": {"prefactor_THz": 4.1, "log10_of_the_rate_per_second": {"r²SCAN": 0.7, "HSE06": 0.4, "DD-PBE0": 0.1, "HISS": -0.6, "HSE06, relaxed": 0.4}, "range_in_decades": 1.3, "H's_rate_over_D's": 1.7}}}], "notes": ["The search ended while the defect was still finding lower forms, so few of this one's hops were tried."]}], "note_on_the_runs": "A run of rough relaxations has up to four, with the time of all and the steps of the longest.", "run_times": ["rough r²SCAN relaxations of a search, in our DFT code, 16 runs (168 atoms): 23 to 41 s each on one H200.", "rough r²SCAN bands, with their saddles and descents, in our DFT code, 41 runs (168 atoms): 14 to 80 s each on one H200.", "rough r²SCAN relaxations of a search, in our DFT code, 6 runs (168 atoms): 2,059 to 3,588 s each on 4 vCPUs (Intel Xeon).", "rough r²SCAN bands, with their saddles and descents, in our DFT code, 23 runs (168 atoms): 75 to 1,720 s each on 8 vCPUs (AMD EPYC, Intel Xeon).", "r²SCAN saddle search and single point, in our DFT code, 2 runs (168 atoms): 279 to 299 s each on 8 vCPUs (Intel Xeon).", "single points in HSE06, DD-PBE0, HISS, with the search for lower states, in our DFT code, 4 runs (168 atoms): 43 to 64 s each on one H100.", "HSE06 saddle search and single point, in our DFT code, 2 runs (168 atoms): 30 to 34 s each on one H100.", "r²SCAN relaxation and single point, in our DFT code, 2 runs (168 atoms): 254 to 264 s each on 8 vCPUs (Intel Xeon).", "HSE06 relaxation and single point, in our DFT code, 2 runs (168 atoms): 27 to 32 s each on one H100.", "the whole cell's rough r²SCAN force constants, by finite differences, in our DFT code, 3 runs (168 atoms): 189 to 209 s each on one H100.", "r²SCAN saddle search and single point, in our DFT code (168 atoms): 14 s on one H200.", "single points in HSE06, DD-PBE0, HISS, with the search for lower states, in our DFT code, 2 runs (168 atoms): 39 to 41 s each on one H200.", "HSE06 saddle search and single point, in our DFT code (168 atoms): 33 s on one H200.", "r²SCAN relaxation and single point, in our DFT code (168 atoms): 16 s on one H200.", "HSE06 relaxation and single point, in our DFT code (168 atoms): 24 s on one H200.", "the whole cell's rough r²SCAN force constants, by finite differences, in our DFT code (168 atoms): 174 s on one H200."]}